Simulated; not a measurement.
{"formula": "LaPdP", "space_group": "P6_3/mmc", "property": "plasma frequency and Fermi velocity", "method": {"name": "r²SCAN", "program": "The DFT code and BoltzTraP2 26.3.1", "known_error": "In our tests on 28 metals, its plasma frequencies missed the measured ones by 13% in the median and were mostly too high, most of all in the magnets Fe and FeSn, at 1.7 and 2.6 times the measured."}, "notes": ["BoltzTraP2 interpolated the bands from 455 irreducible k-points. The sums over the Fermi surface are at 300 K, without spin–orbit coupling. The plasma frequency is Drude's, unscreened. All electrons are taken to have one mean free path λ, which isn't calculated. Correlations that make electrons heavier are left out.", "The remaining notes are on the crystal's structure and ground state.", "A crystal with this formula and space group has been made, but this one began from another, predicted structure, and needn't have the same arrangement of atoms."], "caution": "Some of these results are doubtful; see the notes after them.", "structure": {"cell": {"a": 4.28, "c": 15.986}, "sites": [["La", "2a", 0, 0, 0], ["La", "2b", 0, 0, 0.25], ["Pd", "4f", "1/3", "2/3", 0.1276], ["P", "4f", "1/3", "2/3", 0.6222]], "relaxed_in": "r²SCAN", "starting_structure": "a guess, made by putting other elements into another crystal's structure, and relaxing or resizing it with learned potentials"}, "values": {"plasma_frequency_eV": 1.46, "rms_fermi_velocity_1e5_m_per_s": 3.14, "resistivity_times_mean_free_path_1e-16_ohm_m2": 90.1, "lowest_plasma_frequency_eV": 0.99, "highest_plasma_frequency_eV": 1.65, "resistivity_times_mean_free_path_along_best_axis_1e-16_ohm_m2": 81.7, "resistivity_times_mean_free_path_along_worst_axis_1e-16_ohm_m2": 113}, "ground_state": {"method": "r²SCAN", "program": "dft", "energy_above_hull_meV_per_atom": 0, "magnetic_order": "none"}, "notes_on_the_results": {"notes": ["The plasma frequency is 1.65 eV in the ab plane and 0.99 along c, with a root mean square of 1.46. On their own k-mesh, these sums have 0.18 states per eV and atom at the Fermi level.", "The resistivity times λ is 81.7 × 10⁻¹⁶ Ω m² in the ab plane and 113 along c, with a harmonic mean of 90.1.", "In this method it has few carriers, whose number rests on a slight overlap of the bands, so these figures are only rough."]}, "run_times": {"this_property": ["r²SCAN single point with band energies (12 atoms, 243 k-points, bands at 32 k-points): 23 s on 4 vCPUs (AMD EPYC).", "r²SCAN single point with band energies, 6 runs (12 atoms, 243 k-points): from 9 s (bands at 81 k-points) to 23 s (bands at 455 k-points) on 16 vCPUs (AMD EPYC), summing to 95 s.", "BoltzTraP2, band interpolation and Boltzmann transport, 4 runs (12 atoms, 10 bands): from 3 s (32 irreducible k-points) to 8 s (208 irreducible k-points) on 4 vCPUs (Intel Xeon), summing to 20 s.", "Together these used 28 vCPU-minutes."]}}